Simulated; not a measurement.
{"reaction": "Sb(N(CH3)2)3 + BH3 → SbH(N(CH3)2)2 + BH2N(CH3)2", "what": "Exchange of ligands in the gas: N(CH3)2 on Sb changes places with H on the B of BH3.", "about": "One reaction of two uncharged molecules in the gas. The first is a precursor for atomic layer or chemical vapour deposition, a fragment of one or the product of its earlier exchanges, and the other a co-reactant, etchant, by-product or radical that it may meet. Such reactions run where doses overlap, and are only analogues of those on a surface. The reaction was listed by rule, so the same pair may react faster in another way, and its molecules may never have been made. Each is taken as a monomer, though some, such as BH3 and many of Al's, dimerise. Formulas show which atoms are joined, and no multiple bonds.", "method": {"program": "PySCF 2.15.1, in Gaussian basis sets with density fitting. Elements beyond Kr have scalar-relativistic core potentials, and lighter ones no relativity.", "search": "The learned potential OrbMol-v2 searched each molecule's shapes, conformers and spins. It sought the path from random guesses with the bonds half made, and by drawing the free molecules together, and followed each saddle down on both sides. Isomers of one complex are taken to interconvert freely.", "structures": "The lowest few forms of each molecule and the lowest path's saddles were relaxed in ωB97X-D3(BJ), in def2-TZVP with def2-SVP on C and H. So were that path's intermediates, and the reactants' complex and the deepest one where the potential binds them by over 34 kJ/mol, in one whole spin. That functional also gave the harmonic vibrations (by finite differences), the dipoles, the Mayer bond orders and the Hirshfeld charges, whose free atoms are spherical, spin-restricted Hartree–Fock ones.", "energies": "Single points on those structures in def2-TZVPD, with no counterpoise correction. ωB97M-V is the main method, and each molecule has the spin that is lowest in it. Open shells are unrestricted, and so is a singlet saddle, pair's complex or molecule with a partly filled d shell, where ωB97X-D3(BJ) finds that lower. Those states were tested for stability only in that functional, from which the others start. The d⁰ molecules of Cr, Ru and Os were tested too, unless a doubt says otherwise, but are taken as open shells only where all four functionals prefer that by 8 kJ/mol or more, since exact exchange favours it. Other singlet molecules are restricted and untested. r²SCAN has no exact exchange, and usually puts barriers too low. Spin–orbit coupling is left out, but for the levels of free O, OH and halogen atoms, which are from separate first-order PBE0 runs in our DFT code.", "thermal_terms": "Ideal gases at 1 bar, of rigid rotors with unscaled harmonic vibrations, each in one conformer. The entropy of modes under about 100 cm⁻¹ is damped by Grimme's formula. All the methods share these terms.", "rates": "Transition-state theory from the free reactants over each saddle, with Eckart's tunnelling. That is in series with their meeting, as hard spheres 5 Å across, and with the products' parting, by detailed balance with such a meeting (or for a single product, with its falling apart at kT/h). They're forward rates, in the limit of high pressure, with any complex in a steady state. An error of 10 kJ/mol changes one eightfold at 300 °C. The shared entropies' error can be tenfold too, and isn't in the spread."}, "known_errors": ["Against measurements on small molecules, ωB97M-V missed three of our five marks. Its reaction enthalpies are off by 7 kJ/mol on average (8%) in 27 cases with no transition metal, which passed, and by 20 (24%) in 14 with one, which missed. Its 16 rates of abstraction are off threefold on average, which passed. Its 12 other rates are off twentyfold, and their changes between like cases by 106%, which missed. The worst are its only two of transition metals: Ti(NMe2)4 with NH3 is ten million times too slow, for no known reason, and Fe(CO)4 with H2, which changes spin, 20,000 times too fast. Its 20 activation energies are off by 7 kJ/mol (42%), which missed. In that order CCSD(T), which lacks that Ti case, is off by 6%, 16%, elevenfold, eightfold and 21%. Four more cases have no calculated rate. Nearly all the rates are of silanes and germanes, and none is of Mo, W, Ru, Rh or Ir, nor of an exchange between centres, a silylation, an addition to an oxo or a transfer of O.", "In 47 random cases with a rate, most of them small, a separate search from other random starts gave one over ten times higher in 1 (2%), by 300,000 times, and over ten times lower in 2.", "DFT refines only the potential's lowest saddle for a stage, unless that fails. "], "molecules": {"Sb(N(CH3)2)3": {"spin": "singlet", "reacting_bonds": ["Sb–N 2.01 Å, order 0.89"], "charges_e": ["Sb +0.45"], "dipole_D": 0.31, "symmetry_number": 1}, "BH3": {"spin": "singlet", "reacting_bonds": ["B–H 1.20 Å, order 0.98"], "charges_e": ["B +0.18"], "dipole_D": 0.0, "symmetry_number": 6}, "SbH(N(CH3)2)2": {"spin": "singlet", "reacting_bonds": ["Sb–H 1.71 Å, order 0.96"], "charges_e": ["Sb +0.37"], "dipole_D": 0.92, "symmetry_number": 1}, "BH2N(CH3)2": {"spin": "singlet", "reacting_bonds": ["B–N 1.39 Å, order 1.45"], "charges_e": ["B +0.10"], "dipole_D": 2.03, "symmetry_number": 2}}, "reaction_enthalpy_at_298_K_kJ_mol": {"ωB97M-V": -153.2, "PW6B95-D3(BJ)": -156.7, "PBE0-D3(BJ)": -157.6, "r²SCAN-D4": -154.9, "range": "4.4 kJ/mol, 3% of their mean size", "signs": "agree"}, "of_which_zero_point_kJ_mol": 10.3, "reaction_entropy_at_298_K_J_mol_K": 20.2, "ωB97M-V_reaction_free_energy_at_1_bar_kJ_mol": {"100 °C": -161.1, "200 °C": -163.5, "300 °C": -165.8, "400 °C": -168.1}, "paths": [{"whole_spin": "singlet", "tries": 140, "path": "The lowest found. A lower one may exist.", "stages": [{"saddle_between": "the reactants' complex and the products' complex, by descents on the potential, whose saddle is like this one", "imaginary_mode_cm-1": "107i", "enthalpy_over_the_free_reactants_at_298_K_kJ_mol": {"ωB97M-V": -101.9, "PW6B95-D3(BJ)": -112.1, "PBE0-D3(BJ)": -119.9, "r²SCAN-D4": -115.9, "range": "18.0 kJ/mol, 16% of their mean size", "signs": "agree"}, "of_which_zero_point_kJ_mol": 13.2, "entropy_at_298_K_J_mol_K": -159.2, "parting": ["Sb–N 2.61 Å, order 0.18", "B–H 1.43 Å, order 0.41"], "forming": ["Sb–H 1.82 Å, order 0.52", "B–N 1.50 Å, order 0.92"], "other_bonds_between_the_two": ["Sb–B 2.70 Å, order 0.23"], "charge_on_the_first_reactants_atoms_e": 0.18, "structure_Å": "Sb 0.00 0.00 0.00; C -1.54 -3.20 0.71; H -1.41 -4.28 0.90; H -1.95 -3.09 -0.31; H -2.29 -2.82 1.43; N -0.29 -2.47 0.82; C 0.28 -2.54 2.15; H 1.16 -1.88 2.22; H 0.61 -3.56 2.41; H -0.45 -2.21 2.91; C 1.83 0.63 -2.43; H 2.27 -0.33 -2.11; H 2.66 1.35 -2.58; H 1.35 0.47 -3.42; N 0.91 1.12 -1.43; C 0.23 2.34 -1.81; H 0.95 3.15 -2.02; H -0.40 2.22 -2.72; H -0.43 2.69 -1.00; C -1.74 -0.46 -2.45; H -2.06 -1.49 -2.69; H -2.44 0.24 -2.95; H -0.74 -0.31 -2.89; N -1.69 -0.22 -1.03; C -2.95 -0.36 -0.34; H -2.82 -0.25 0.75; H -3.67 0.42 -0.67; H -3.43 -1.34 -0.52; B 0.67 -2.59 -0.32; H 0.18 -2.88 -1.38; H 1.16 -1.28 -0.59; H 1.78 -3.03 -0.08"}], "lowest_complexes_found": [{"what": "the products' complex", "enthalpy_over_the_free_reactants_at_298_K_kJ_mol": {"ωB97M-V": -221.1, "PW6B95-D3(BJ)": -221.5, "PBE0-D3(BJ)": -230.9, "r²SCAN-D4": -224.6, "range": "9.8 kJ/mol, 4% of their mean size", "signs": "agree"}, "entropy_at_298_K_J_mol_K": -178.9, "parting": ["Sb–N 2.45 Å, order 0.32", "B–H 3.12 Å, order 0.00"], "forming": ["Sb–H 1.70 Å, order 0.93", "B–N 1.55 Å, order 0.82"], "other_bonds_between_the_two": ["N–B 1.62 Å, order 0.71"], "charge_on_the_first_reactants_atoms_e": 0.25}, {"what": "the reactants' complex", "enthalpy_over_the_free_reactants_at_298_K_kJ_mol": {"ωB97M-V": -156.7, "PW6B95-D3(BJ)": -161.0, "PBE0-D3(BJ)": -163.6, "r²SCAN-D4": -161.0, "range": "6.9 kJ/mol, 4% of their mean size", "signs": "agree"}, "entropy_at_298_K_J_mol_K": -169.3, "parting": ["Sb–N 2.15 Å, order 0.64", "B–H 1.23 Å, order 0.90"], "forming": ["Sb–H 2.66 Å, order 0.06", "B–N 1.62 Å, order 0.70"], "charge_on_the_first_reactants_atoms_e": 0.39}]}], "rates": {"°C": [100, 200, 300, 400], "log10_rate_constant_cm3_per_molecule_and_s": {"ωB97M-V": [-9.2, -9.2, -9.1, -9.1], "PW6B95-D3(BJ)": [-9.2, -9.2, -9.1, -9.1], "PBE0-D3(BJ)": [-9.2, -9.2, -9.1, -9.1], "r²SCAN-D4": [-9.2, -9.2, -9.1, -9.1], "range": [0.0, 0.0, 0.0, 0.0]}, "ωB97M-V_log10_chance_per_collision": [0.0, 0.0, 0.0, 0.0], "ωB97M-V_limited_at_300_°C_by": "the reactants' meeting, so this is only a ceiling, and the need to line up can make the real rate far lower", "ωB97M-V_tunnelling_factor_at_the_highest_saddle": [1.0, 1.0, 1.0, 1.0]}, "doubts": ["Some of these results are doubtful; see the notes after them."], "notes_on_the_results": {"doubts": ["Its highest saddle lies below the free reactants in electronic energy, where transition-state theory overstates the rate. No barrier was sought on the way into the complex before it."]}, "run_times": ["search over shapes, conformers and spins, with the learned potential OrbMol-v2 (28 atoms): 161 s on 16 vCPUs (AMD EPYC).", "ωB97X-D3(BJ) relaxations and vibrations, and single points in four functionals, in PySCF (28 atoms): 1,837 s on 16 vCPUs (AMD EPYC).", "search over shapes, conformers and spins, with the learned potential OrbMol-v2, 3 runs (4 to 20 atoms): 12 to 136 s each on 4 vCPUs (AMD EPYC).", "ωB97X-D3(BJ) relaxations and vibrations, and single points in four functionals, in PySCF, 2 runs (4 to 12 atoms): 14 to 255 s each on 4 vCPUs (AMD EPYC).", "ωB97X-D3(BJ) relaxations and vibrations, and single points in four functionals, in PySCF (20 atoms): 1,080 s on 8 vCPUs (AMD EPYC).", "search for a reaction's path, with the learned potential OrbMol-v2 (32 atoms): 2,381 s on 16 vCPUs (AMD EPYC).", "ωB97X-D3(BJ) saddle search and vibrations, and single points in four functionals, in PySCF (32 atoms): 5,743 s on 16 vCPUs (AMD EPYC).", "ωB97X-D3(BJ) relaxation of a complex, its vibrations, and single points in four functionals, in PySCF, 2 runs (32 atoms): 3,024 to 3,628 s each on 16 vCPUs (AMD EPYC)."]}